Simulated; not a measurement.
{"formula": "InCr5Se8", "space_group": "F-43m", "property": "plasma frequency and Fermi velocity", "method": {"name": "r²SCAN", "program": "The DFT code and BoltzTraP2 26.3.1", "known_error": "In our tests on 28 metals, its plasma frequencies missed the measured ones by 13% in the median and were mostly too high, most of all in the magnets Fe and FeSn, at 1.7 and 2.6 times the measured."}, "notes": ["BoltzTraP2 interpolated the bands from 72 irreducible k-points. The sums over the Fermi surface are at 300 K, without spin–orbit coupling. The plasma frequency is Drude's, unscreened. All electrons are taken to have one mean free path λ, which isn't calculated. Correlations that make electrons heavier are left out.", "These are the figures of the magnetic order that is given, and can change much with that order.", "The remaining notes are on the crystal's structure and ground state.", "r²SCAN can give a metal moments that are too large, or that the real one lacks, and can choose the wrong order.", "r²SCAN's large moments on Cr made several metals' volumes over 5% too large in our tests."], "caution": "Some of these results are doubtful; see the notes after them.", "structure": {"cell": {"a": 10.749}, "sites": [["In", "4a", 0, 0, 0], ["Cr", "4c", 0.25, 0.25, 0.25], ["Cr", "16e", 0.6213, 0.6213, 0.6213], ["Se", "16e", 0.3853, 0.3853, 0.3853], ["Se", "16e", 0.8611, 0.8611, 0.8611]], "relaxed_in": "r²SCAN", "starting_structure": "a guess, made by putting other elements into a known structure and scaling its cell"}, "values": {"plasma_frequency_eV": 0.34, "rms_fermi_velocity_1e5_m_per_s": 2.21, "resistivity_times_mean_free_path_1e-16_ohm_m2": null, "spin_polarisation_of_current_percent": -79}, "ground_state": {"method": "r²SCAN", "program": "dft", "energy_above_hull_meV_per_atom": 0, "magnetic_order": "ferromagnetic"}, "notes_on_the_results": {"notes": ["The resistivity times λ is 1400 × 10⁻¹⁶ Ω m² in all directions. A product of over 999 isn't given as a value, since it is only rough, and the k-mesh's noise can make it far too low.", "The mean plasma frequency is 0.11 eV for the majority spin and 0.32 eV for the minority spin, which add in squares. In these sums the two spins have 0.02 and 0.00 states per eV and atom. With one relaxation time, the current's spin polarisation is 79%, in favour of the minority spin.", "In this method it has few carriers, whose number rests on a slight overlap of the bands, so these figures are only rough.", "The remaining notes are on the crystal's structure and ground state.", "The Cr ions lie on a symmetry axis and, by a rough count from the net moment, may have their d level partly filled, and no run started from a Jahn–Teller distortion that alternates from ion to ion. So r²SCAN could have missed a gap that needs such a distortion, or an order of the orbitals or charges.", "The ground state's bands, in r²SCAN, touch or overlap only slightly, and that functional can close a real gap."]}, "run_times": {"this_property": ["r²SCAN single point with band energies, 5 runs (14 atoms, 7×7×7 k-mesh, spin-polarised): from 23 s (bands at 16 k-points) to 2.2 min (bands at 320 k-points) on 16 vCPUs, summing to 5.0 min.", "BoltzTraP2, band interpolation and Boltzmann transport, 3 runs (14 atoms, 6 bands): from 3 s (16 irreducible k-points) to 3 s (72 irreducible k-points) on 4 vCPUs (AMD EPYC), summing to 9 s.", "Together these used 81 vCPU-minutes."]}}